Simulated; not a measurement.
{"property": "segregation of a dopant, solute or vacancy to a planar fault", "host": "Ge", "host_structure": "diamond-cubic", "fault": "extrinsic stacking fault on (1 1 1)", "guest": "P on a site of Ge, at a charge of +1", "series": ["Guests on sites of Ge at the extrinsic stacking fault on (1 1 1) in diamond-cubic Ge"], "definition": "A segregation energy is that of the cell with the guest at a site, less that with it at the reference, 11.1 Å from the fault's middle. A negative one means that the fault binds the guest. The cell has a uniform background of opposite charge, and no free carriers. The record is for this charge alone, which needn't be the stable one.", "method": "r²SCAN in VASP 6.6.1, with plane waves and PAW, in a fixed periodic cell of 168 sites, in which the faults lie 23 Å apart and the guest 13.9 Å from its images. The learned potential PET-MAD, which knows no charge, relaxed 24 starts, with the guest or its neighbours pushed off each site. r²SCAN relaxed every atom, from each ideal site, shaken and without symmetry. It took the PAW files Ge and P, and our own optimiser moved the atoms. Any Bader charges are critic2's, on VASP's grid, and any moments are within the PAW spheres. The plane waves had a cutoff of 350 eV, with Gaussian smearing of 0.01 eV, and energies are taken to zero width. The k-mesh was 2×2×1, shifted off Γ. Each final structure was run with and without spin, unless it had closed shells and a gap of over 0.4 eV, and the lower state kept. HSE06 and PBEsol repeated the main sites as single points on r²SCAN's structures, at 350 and 350 eV. The structures were scaled by 1.004 for PBEsol, which brings the pure host to that functional's own volume. HSE06 began from r²SCAN's spin, at the one k-point (¼, ¼, ¼) and with a coarser grid for the orbitals, and its energies add r²SCAN's change from those to its own mesh and grid. There is no spin–orbit coupling, and no vibration or temperature. Neighbours are listed out to 3.00 Å, or to 1.22 times the nearest one's distance if that is more. The clean fault's and the perfect crystal's values are from smaller cells, with their own meshes and cutoffs. VASP's warning BRMIX is harmless where it comes from starting a charged cell with neutral atoms' densities.", "known_errors": "No segregation energy has been checked against a measurement. Wider or longer cells moved ten guests' energies by 0.003 eV (3%) on average, and at most by 0.019. A search with about three times the starts, and harder shakes, changed one of 32 cases drawn at random by over 0.01 eV: an interstitial H, by 0.08. None of those guests had a lone pair. Any checks and tests that are quoted were made in another program, our DFT code, on like cells. On 33 cases in semiconductors, the two programs' segregation energies differed on average by 0.005 eV (2%) in r²SCAN and 0.004 (2%) in HSE06, and at most by 0.04 of 1.5 eV.", "segregation_energy_on_the_site_nearest_the_fault's_middle_eV": {"r2SCAN": -0.017, "HSE06": -0.017, "PBEsol": -0.019}, "agreement": "The methods agree on the sign. They span 0.002, or 11% of their mean size.", "lowest_site_near_the_fault": {"height_ang": -2.05, "segregation_energy_eV": {"r2SCAN": -0.018, "HSE06": -0.017, "PBEsol": -0.023}}, "sites": [{"height_ang": -1.23, "segregation_energy_eV": {"r2SCAN": -0.017, "HSE06": -0.017, "PBEsol": -0.019}, "r2SCAN": {"without_the_guest": {"stacking": "cubic", "neighbours_ang": "4 Ge at 2.459"}, "neighbours_ang": "2 Ge at 2.427, 2 Ge at 2.431", "move_off_the_site_ang": 0.0, "bader_charge_e": -0.6, "gap_on_a_mesh_that_misses_the_band_edges_eV": 0.84}}, {"height_ang": -2.05, "segregation_energy_eV": {"r2SCAN": -0.018, "HSE06": -0.017, "PBEsol": -0.023}, "r2SCAN": {"without_the_guest": {"stacking": "hexagonal", "neighbours_ang": "3 Ge at 2.460, 1 Ge at 2.480"}, "neighbours_ang": "3 Ge at 2.430, 1 Ge at 2.458", "move_off_the_site_ang": 0.01, "bader_charge_e": -0.6, "gap_on_a_mesh_that_misses_the_band_edges_eV": 0.84}}, {"height_ang": -4.53, "segregation_energy_eV": {"r2SCAN": -0.012}, "r2SCAN": {"without_the_guest": {"stacking": "hexagonal", "neighbours_ang": "3 Ge at 2.460, 1 Ge at 2.480"}, "neighbours_ang": "3 Ge at 2.431, 1 Ge at 2.458", "move_off_the_site_ang": 0.0, "bader_charge_e": -0.6, "gap_on_a_mesh_that_misses_the_band_edges_eV": 0.82}}, {"height_ang": -5.35, "segregation_energy_eV": {"r2SCAN": -0.018}, "r2SCAN": {"without_the_guest": {"stacking": "cubic", "neighbours_ang": "4 Ge at 2.460"}, "neighbours_ang": "4 Ge at 2.429", "move_off_the_site_ang": 0.0, "bader_charge_e": -0.6, "gap_on_a_mesh_that_misses_the_band_edges_eV": 0.82}}, {"height_ang": -8.63, "segregation_energy_eV": {"r2SCAN": -0.003}, "r2SCAN": {"without_the_guest": {"stacking": "cubic", "neighbours_ang": "4 Ge at 2.460"}, "neighbours_ang": "4 Ge at 2.432", "move_off_the_site_ang": 0.0, "bader_charge_e": -0.6, "gap_on_a_mesh_that_misses_the_band_edges_eV": 0.8}}, {"height_ang": -11.09, "role": "the reference", "stands_at_eV": 0.0, "r2SCAN": {"without_the_guest": {"stacking": "cubic", "neighbours_ang": "4 Ge at 2.460"}, "neighbours_ang": "4 Ge at 2.431", "move_off_the_site_ang": 0.0, "bader_charge_e": -0.6, "gap_on_a_mesh_that_misses_the_band_edges_eV": 0.8}}], "clean_fault_r2SCAN": {"energy_mJ_per_m2": 71.8, "expansion_along_the_normal_ang": 0.043, "volume_for_each_site_ang3": 22.95}, "perfect_crystal_r2SCAN": {"space_group": "Fd-3m (227)", "unstrained_cell_to_which_the_indices_refer": {"a_ang": 5.68, "b_ang": 5.68, "c_ang": 5.68, "alpha": 90.0, "beta": 90.0, "gamma": 90.0}, "bulk_modulus_at_fixed_shape_and_sites_GPa": 73, "unstrained_gap_on_its_own_denser_mesh_eV": 0.37}, "structures_r2SCAN": {"about": "The atoms are those nearest the guest, in Å from it, with z along the fault's normal.", "cell_ang": [[12.049, -6.957, 0.0], [0.0, 13.913, 0.0], [0.0, 0.0, 22.998]], "at_a_height_of_-1.23_ang": ["P 0.000 0.000 0.000", "Ge 0.003 0.001 2.425", "Ge -1.981 -1.144 -0.816", "Ge 1.983 -1.144 -0.816", "Ge 0.001 2.289 -0.817", "Ge -2.017 1.166 3.253", "Ge 0.002 -2.332 3.253", "Ge 2.021 1.166 3.252", "Ge -4.005 0.022 0.012", "Ge 2.022 3.458 0.012", "Ge 4.006 0.022 0.011", "Ge -1.984 -3.480 0.011", "Ge 1.985 -3.480 0.011", "Ge -2.021 3.459 0.012", "Ge -1.990 -1.148 -3.312", "Ge 1.991 -1.148 -3.312", "Ge 0.001 2.300 -3.312", "Ge 0.000 0.001 -4.161"], "at_the_reference": ["P 0.000 0.000 0.000", "Ge 0.000 -0.001 2.430", "Ge 1.985 1.146 -0.812", "Ge 0.000 -2.293 -0.812", "Ge -1.986 1.145 -0.813", "Ge -2.019 -1.166 3.258", "Ge 0.000 2.331 3.258", "Ge -1.986 3.480 0.014", "Ge 1.986 1.146 -3.286", "Ge 1.986 3.480 0.015", "Ge 4.007 -0.021 0.015", "Ge -2.021 -3.459 0.015", "Ge 2.019 -1.166 3.258", "Ge 0.000 -2.293 -3.286", "Ge 2.021 -3.460 0.015", "Ge -4.007 -0.021 0.015", "Ge -1.986 1.147 -3.286"]}, "run_times": ["r²SCAN relaxation of the perfect crystal, in VASP (2 atoms): 169 s on 16 vCPUs (AMD EPYC).", "r²SCAN relaxation of a fault, with single points of it and of the perfect crystal, in VASP (14 atoms): 325 s on 32 vCPUs (AMD EPYC).", "a search of a guest's sites and forms on the learned potential PET-MAD (168 atoms): 105 s on 16 vCPUs (AMD EPYC).", "r²SCAN runs of the wide cell without a guest, in VASP, 2 runs (168 atoms): 408 to 1,621 s each on 32 vCPUs (AMD EPYC).", "r²SCAN relaxation and single point of a guest at one site, in VASP, 6 runs (168 atoms): 830 to 1,374 s each on 32 vCPUs (AMD EPYC).", "HSE06 single points on r²SCAN's structures, in VASP, 3 runs (168 atoms): 1,120 to 1,359 s each on 32 vCPUs (AMD EPYC, Intel Xeon).", "PBEsol search for the perfect crystal's volume, in VASP (2 atoms): 15 s on 16 vCPUs (AMD EPYC).", "PBEsol single points on r²SCAN's structures, in VASP, 3 runs (168 atoms): 134 to 271 s each on 32 vCPUs (AMD EPYC)."]}